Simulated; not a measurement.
{"film": "amorphous In–Si oxide (In:Si = 5:1)", "defect": "an oxygen vacancy", "series": "Oxygen vacancies in amorphous In–Si oxide (In:Si = 5:1), from site to site", "method": "Plane-wave PAW DFT in our DFT code, at the one k-point (¼, ¼, ¼) and at the film's own fixed lattice. r²SCAN found the structures, with the middle of a smooth cutoff at 330 eV in the searches and then at 540 eV. HSE06, DD-PBE0 and HISS are single points at those structures, at 510 eV. DD-PBE0 has 1/ε∞ = 0.274 of exact exchange, by the film's calculated ε∞, and HISS is a double range-separated hybrid. An even number of electrons was relaxed without spin, and then tested for a lower magnetic state in r²SCAN, but in the hybrids only at saddles with a narrow gap. \"HSE06, relaxed\" is no single point, but has each structure converged again in HSE06. At each charge DFT relaxed starting structures about the site, and for a full shell that stayed there a learned potential proposed more. The lowest form at the site was taken, which needn't be the lowest in the cell. Where hops were searched, it then settled, step by step, into any lower minimum that it reaches with its electrons kept, either over less than 0.2 eV or, if that minimum is no hop away, by a way no higher than its lowest hop. Values are for the settled form unless they say otherwise. A vacancy lies at that O site of the perfect film which is left over when all O are matched to those by the least movement, so it can move while trapped electrons stay on some of the same metals. An ionised one often settles at another site, and its main level then includes that move. Annealing, which wasn't done, would let an ionised one find lower sites and the glass close up further about it, and so raise its levels. Where no other start held two electrons, some moved metals or an O by 1 to 3 Å to make room for them, and how fast such a form arises is unknown. A hop moves an O or H by over 1.5 Å to another site, or changes what an H is bonded to. It keeps any trapped electrons at every minimum and saddle on its way, and in r²SCAN has a barrier back of at least 0.15 eV. Its barrier is r²SCAN's highest saddle over the start, with no zero-point energy or correction for images. Where it has several, those within 0.1 eV of that one were tested too, and some lower ones, as where its prefactor is large. Its rate adds the waiting time over any of them that lengthens the wait by a quarter or more in some method. An untested one may still be the slowest. A rate is along that one way, and counts no time in any minimum but the start. A hop's end may fall further. A single hop may be undone, so these aren't the activation energies of diffusion. Climbing-image nudged elastic bands (NEBs) ran towards the likeliest neighbouring minima. A saddle was sought at each hump, and any that converged was relaxed down both sides, until saddles, or NEBs with no hump, joined the two ends, or a few rounds had run. The lowest hops found are given, with each sort of end in turn. Rates are from harmonic transition-state theory with quantum modes and no thermal expansion, times Skodje and Truhlar's tunnelling factor for a parabolic barrier. A prefactor is one saddle's rate divided by exp(−barrier/kT), so it includes the zero-point energy, which the barrier leaves out. Every method's rate has r²SCAN's prefactor, in which any other mode within 15 cm⁻¹ of zero counts as 15. The modes are the whole cell's, at the lower cutoff. Structures and charges are r²SCAN's. A metal counts as bonded to O and to H within 2.65 and 2.45 Å for In and 2.15 and 1.95 Å for Si. A bond to O is broken or made if it passes that by 0.15 Å on both sides. Coordinates are in Å from the O, the vacant site, the H or the middle of two H.", "film's_making": "The film is modelled by 6 cubic and periodic cells of 155 atoms, with no surface and no hydrogen of their own. They're fully oxidised (In at +3, Si at +4), so no cation dopes them, and they have no carriers. A learned potential cooled each from a melt, at 30 K/ps from 1,900 to 700 K, at no pressure. Its cations began mixed at random, and cells so small can't show whether they would separate. r²SCAN relaxed the cells to zero pressure, though a cube keeps a shear stress, mostly of 1 to 2 GPa, and aged them: it put a vacancy (neutral, and +2) or a proton at each O, or a hydride beside each metal atom, relaxed, undid that and relaxed again, and kept forms that were over 0.04 eV lower with no O–O or metal–metal bond. A wider search can still find lower ones. A sputtered or ALD film isn't made so, and its structure may differ.", "known_errors": "A random sample of defects was repeated, across some tens of amorphous oxides of In or Sn with various other cations. At the same structures, 55 r²SCAN barriers differed in VASP by 0.04 eV (root mean square; 5% of their mean). Against the RPA at the same structures, 227 barriers differed by 14% of their mean in r²SCAN, 8% in HSE06, 7% in DD-PBE0 and 18% in HISS (root mean squares). On average r²SCAN's were 7% lower, and HISS's 7% higher. The following tests are of the same methods in amorphous In–Ga–Zn oxides, and not in this film. At 34 sites r²SCAN's search was repeated with twice the effort and another seed. Of their 50 lowest barriers, 37 stayed within 0.05 eV. The rest moved by a median of 24%, and three several-fold, mostly as the defect began in another form. At the full cutoff and with opposite finite differences, 12 hops' r²SCAN prefactors moved by 0.08 of a decade (root mean square; 20%), but the harmonic approximation itself wasn't tested. Converged again in cells eight times as large, in r²SCAN at the lower cutoff, 61 barriers moved by 0.10 eV (root mean square; 12% of their mean), and most where the defect rearranges the film widely. Nine more had saddles whose filled level lay over r²SCAN's conduction edge or within 0.3 eV of it, and at least four of those ionised. Even with their electrons kept at the defect, the nine fell by 25% on average (17% in HSE06 at those structures), and two by over 75%. ", "lab_check": "Nothing that this method gives for defects in this film has been checked against measurements. Against six measured amorphous oxides with Sn or Mg, HSE06's gaps were on average 31% too narrow, and HISS's and DD-PBE0's 12 and 15% off (root mean squares). What follows is of the same method in oxides of In, Ga and Zn alone. We found no measured barrier or rate that is known to be this defect's, so these values are unchecked. Models of films' anneals and transistors' drift that were built on like calculations have missed their tests against measurements.", "cell": {"atoms": "In50 Si10 O95", "side_Å": 12.69, "film's_density_g/cm³": 6.14}, "site": "cell 5, site 87 (In2Si), an O that was chosen at random, apart from its cell's others", "charges": [{"charge": "+2", "start": {"vacant_O_site_in_the_perfect_film": {"its_metals_(and_how_many_O_each_has)": "Si at 1.61 Å (4 O), In at 2.11 Å (5 O), In at 2.15 Å (6 O)", "Bader_charge_e": -1.51, "electron's_potential_energy_over_the_mean_at_O_eV": 0.15}}, "search": "10 relaxations at neighbouring places, 43 NEBs and 42 saddles", "hops": [{"hop": "the vacancy moves", "saddles_on_the_way": 1, "film's_change": {"furthest_move": "O by 1.67 Å", "move_over_0.5_Å": "6 O and 2 In", "bonds_broken": "3 In–O", "bonds_made": "8 In–O"}, "saddle": {"its_unstable_mode_moves_most": "O", "moving_O's_metals": "In at 1.99 Å (5 O), In at 2.02 Å (5 O)", "atoms_within_3.5_Å_of_the_moving_O_xyz": "O 0.00 0.00 0.00; In 1.49 -1.30 -0.20; In -2.02 -0.12 0.07; O -1.61 0.53 2.06; In 0.30 -0.16 2.86; O 2.09 -1.11 1.95; O 1.11 -1.94 -2.16; O -2.43 1.99 -0.11; O -2.54 -0.75 -1.89; O 3.24 -0.14 -0.43; O 0.08 3.28 0.09; O -0.63 -2.09 2.55; In -1.00 2.90 -1.61; In -1.32 2.72 1.68", "imaginary_wavenumber_cm⁻¹": 96}, "end": {"metals_about_the_emptied_site": "In3"}, "end_over_the_start_eV": {"r²SCAN": 0.16, "HSE06": 0.26, "DD-PBE0": 0.26, "HISS": 0.32, "HSE06, relaxed": 0.25}, "barrier_eV": {"r²SCAN": 0.34, "HSE06": 0.52, "DD-PBE0": 0.55, "HISS": 0.68, "HSE06, relaxed": 0.54}, "barrier's_range_across_methods": {"eV": 0.34, "percent_of_their_mean": 65}, "zero-point_change_eV": -0.06, "rates": {"100 °C": {"prefactor_THz": 8.7, "log10_of_the_rate_per_second": {"r²SCAN": 8.3, "HSE06": 5.9, "DD-PBE0": 5.6, "HISS": 3.7, "HSE06, relaxed": 5.6}, "range_in_decades": 4.6}, "250 °C": {"prefactor_THz": 6.9, "log10_of_the_rate_per_second": {"r²SCAN": 9.6, "HSE06": 7.8, "DD-PBE0": 7.6, "HISS": 6.3, "HSE06, relaxed": 7.6}, "range_in_decades": 3.3}, "400 °C": {"prefactor_THz": 6.3, "log10_of_the_rate_per_second": {"r²SCAN": 10.2, "HSE06": 8.9, "DD-PBE0": 8.7, "HISS": 7.7, "HSE06, relaxed": 8.7}, "range_in_decades": 2.5}}}, {"hop": "the vacancy moves", "saddles_on_the_way": 3, "at_the_highest": "a rearrangement on the way", "film's_change": {"furthest_move": "O by 1.89 Å", "move_over_0.5_Å": "4 O, 1 Si and 1 In", "bonds_broken": "8 In–O", "bonds_made": "6 In–O"}, "saddle": {"its_unstable_mode_moves_most": "O", "moving_O's_metals": "In at 2.11 Å (5 O), In at 2.12 Å (6 O), In at 2.30 Å (6 O), In at 2.45 Å (5 O)", "atoms_within_3.5_Å_of_the_moving_O_xyz": "O 0.00 0.00 0.00; In -1.45 -0.19 -1.52; In 1.09 -0.62 1.71; In -0.39 2.23 0.37; In 1.68 -0.67 -1.66; O 1.19 1.73 1.77; O 0.21 0.40 -2.74; O -0.09 -2.48 1.29; O 2.60 -1.16 0.34; O -1.84 1.84 -1.20; In -2.13 -1.11 1.66; O -2.85 -1.17 -0.31; O -0.72 -0.31 3.01; O 0.81 2.95 -1.22; O -1.94 2.02 1.79", "imaginary_wavenumber_cm⁻¹": 88}, "end": {"metals_about_the_emptied_site": "In3"}, "end_over_the_start_eV": {"r²SCAN": -0.05, "HSE06": -0.2, "DD-PBE0": -0.22, "HISS": -0.38, "HSE06, relaxed": -0.18}, "barrier_eV": {"r²SCAN": 0.52, "HSE06": 0.47, "DD-PBE0": 0.47, "HISS": 0.46}, "barrier's_range_across_methods": {"eV": 0.06, "percent_of_their_mean": 13}, "zero-point_change_eV": 0.01, "other_saddles_that_slow_it": [{"over_r²SCAN's_highest_eV": {"r²SCAN": -0.02, "HSE06": -0.03, "DD-PBE0": -0.03, "HISS": -0.05}, "imaginary_wavenumber_cm⁻¹": 79, "zero-point_change_eV": 0.01, "prefactor_THz": {"100 °C": 13.0, "250 °C": 14.0, "400 °C": 15.0}}, {"over_r²SCAN's_highest_eV": {"r²SCAN": -0.1, "HSE06": -0.06, "DD-PBE0": -0.06, "HISS": -0.03}, "imaginary_wavenumber_cm⁻¹": 108, "zero-point_change_eV": 0.0, "prefactor_THz": {"100 °C": 1.1, "250 °C": 1.2, "400 °C": 1.2}}], "rates": {"100 °C": {"prefactor_THz": 16.0, "log10_of_the_rate_per_second": {"r²SCAN": 5.8, "HSE06": 6.3, "DD-PBE0": 6.2, "HISS": 6.2}, "range_in_decades": 0.5}, "250 °C": {"prefactor_THz": 18.0, "log10_of_the_rate_per_second": {"r²SCAN": 7.7, "HSE06": 8.0, "DD-PBE0": 7.9, "HISS": 7.9}, "range_in_decades": 0.3}, "400 °C": {"prefactor_THz": 19.0, "log10_of_the_rate_per_second": {"r²SCAN": 8.7, "HSE06": 8.9, "DD-PBE0": 8.9, "HISS": 8.8}, "range_in_decades": 0.2}}, "notes": ["At the saddle, a run in relaxed HSE06 failed.", "Its rates count the other saddles given too, while the barrier and the prefactor beside them are those of r²SCAN's highest alone. A height over it is from single points at both saddles, as the search left them, with spin tested only at a narrow gap."]}, {"hop": "the vacancy moves", "saddles_on_the_way": 2, "at_the_highest": "a rearrangement on the way", "film's_change": {"furthest_move": "O by 2.20 Å", "move_over_0.5_Å": "5 O, 1 Si and 1 In", "bonds_broken": "6 In–O and 1 Si–O", "bonds_made": "5 In–O and 1 Si–O"}, "saddle": {"its_unstable_mode_moves_most": "Si", "moving_O's_metals": "In at 2.08 Å (4 O), Si at 2.13 Å (5 O), In at 2.13 Å (5 O), In at 2.31 Å (6 O)", "atoms_within_3.5_Å_of_the_moving_O_xyz": "O 0.00 0.00 0.00; In 1.35 0.39 -1.54; Si -0.35 -2.03 0.52; In -1.73 0.79 -0.95; In 0.73 0.54 2.12; O -0.51 -1.24 1.98; O -1.65 -2.11 -0.44; O 1.10 -2.50 -0.02; O -0.22 1.51 -2.36; O 2.49 -0.28 1.36; O -3.22 0.06 0.34; O 1.23 -1.00 -3.08", "imaginary_wavenumber_cm⁻¹": 238}, "end": {"metals_about_the_emptied_site": "In4"}, "end_over_the_start_eV": {"r²SCAN": -0.79, "HSE06": -0.74, "DD-PBE0": -0.73, "HISS": -0.71, "HSE06, relaxed": -0.73}, "barrier_eV": {"r²SCAN": 0.73, "HSE06": 0.75, "DD-PBE0": 0.77, "HISS": 0.88, "HSE06, relaxed": 0.77}, "barrier's_range_across_methods": {"eV": 0.15, "percent_of_their_mean": 19}, "zero-point_change_eV": -0.05, "rates": {"100 °C": {"prefactor_THz": 31.0, "log10_of_the_rate_per_second": {"r²SCAN": 3.7, "HSE06": 3.4, "DD-PBE0": 3.0, "HISS": 1.6, "HSE06, relaxed": 3.1}, "range_in_decades": 2.1}, "250 °C": {"prefactor_THz": 25.0, "log10_of_the_rate_per_second": {"r²SCAN": 6.4, "HSE06": 6.2, "DD-PBE0": 6.0, "HISS": 5.0, "HSE06, relaxed": 6.0}, "range_in_decades": 1.5}, "400 °C": {"prefactor_THz": 23.0, "log10_of_the_rate_per_second": {"r²SCAN": 7.9, "HSE06": 7.8, "DD-PBE0": 7.6, "HISS": 6.8, "HSE06, relaxed": 7.6}, "range_in_decades": 1.1}}}]}, {"charge": "0", "start": {"vacant_O_site_in_the_perfect_film": {"its_metals_(and_how_many_O_each_has)": "Si at 1.61 Å (4 O), In at 2.11 Å (5 O), In at 2.15 Å (6 O)", "Bader_charge_e": -1.51, "electron's_potential_energy_over_the_mean_at_O_eV": 0.15}, "trapped_electrons": {"of_the_highest_filled_level": "In with 3 O has 19% (and gains 0.60 e), Si with 3 O has 17% (and gains 0.75 e)", "closest_of_those_metals": "In–Si at 2.65 Å, against 3.31 in the perfect film"}}, "search": "11 relaxations at neighbouring places, 26 NEBs and 34 saddles", "ionising": "It can give electrons to the conduction band. In r²SCAN the lowest such way found has its top 0.63 eV over the start. That is only an upper bound, and has no rate, since the band lies well over its true edge at this k-point. That way is lower than any hop that was found at this charge, so in r²SCAN it would probably ionise first.", "hops": [{"hop": "the vacancy moves", "saddles_on_the_way": 2, "film's_change": {"furthest_move": "O by 1.77 Å", "move_over_0.5_Å": "5 O, 1 Si and 1 In", "bonds_broken": "4 In–O", "bonds_made": "6 In–O and 1 Si–O"}, "saddle": {"its_unstable_mode_moves_most": "O", "moving_O's_metals": "In at 2.09 Å (5 O), Si at 2.13 Å (4 O), In at 2.24 Å (6 O), In at 2.27 Å (6 O)", "atoms_within_3.5_Å_of_the_moving_O_xyz": "O 0.00 0.00 0.00; In 0.51 1.78 -0.96; Si 1.86 -1.05 0.09; In -0.09 0.88 2.06; In -1.01 -1.96 0.54; O 0.90 -2.33 -0.28; O 1.97 -0.54 1.67; O 1.36 2.12 1.02; O -0.48 -1.12 2.53; O -0.31 0.98 -2.78; O -2.94 -1.16 0.34; O -2.04 1.67 2.10; Si -0.38 -0.50 -3.42; O -2.73 1.55 -1.50; O -1.64 -1.34 -2.78", "imaginary_wavenumber_cm⁻¹": 180}, "end": {"trapped_electrons": {"of_the_highest_filled_level": "In with 4 O has 26% (and gains 0.74 e), In with 5 O has 6% (and gains 0.20 e)", "closest_of_those_metals": "In–In at 3.00 Å, against 3.20 in the perfect film"}, "metals_about_the_emptied_site": "In4"}, "end_over_the_start_eV": {"r²SCAN": 0.56, "HSE06": 0.63, "DD-PBE0": 0.71, "HISS": 0.91, "HSE06, relaxed": 0.58}, "barrier_eV": {"r²SCAN": 1.04, "HSE06": 1.08, "DD-PBE0": 1.13, "HISS": 1.31, "HSE06, relaxed": 1.08}, "barrier's_range_across_methods": {"eV": 0.27, "percent_of_their_mean": 24}, "zero-point_change_eV": -0.03, "rates": {"100 °C": {"prefactor_THz": 11.0, "log10_of_the_rate_per_second": {"r²SCAN": -1.0, "HSE06": -1.5, "DD-PBE0": -2.2, "HISS": -4.7, "HSE06, relaxed": -1.5}, "range_in_decades": 3.7}, "250 °C": {"prefactor_THz": 9.4, "log10_of_the_rate_per_second": {"r²SCAN": 3.0, "HSE06": 2.6, "DD-PBE0": 2.1, "HISS": 0.3, "HSE06, relaxed": 2.6}, "range_in_decades": 2.6}, "400 °C": {"prefactor_THz": 8.9, "log10_of_the_rate_per_second": {"r²SCAN": 5.2, "HSE06": 4.9, "DD-PBE0": 4.5, "HISS": 3.1, "HSE06, relaxed": 4.9}, "range_in_decades": 2.0}}, "notes": ["At the end, in r²SCAN, the highest filled level lies over the conduction edge or within 0.3 eV of it, so in a larger cell the band may take its electrons."]}], "notes": ["The search went on past any minimum in which its electrons stayed on the same two metals, or in the same lone pair of a Sn, Sb or Ge, and counted that as its own site."]}], "note_on_the_runs": "A run of rough relaxations has up to four, with the time of all and the steps of the longest.", "run_times": ["rough r²SCAN relaxations of a search, in our DFT code, 6 runs (154 atoms): 241 to 670 s each on 4 vCPUs (AMD EPYC).", "rough r²SCAN bands, with their saddles and descents, in our DFT code, 69 runs (154 atoms): 251 to 4,234 s each on 4 vCPUs (AMD EPYC, Intel Xeon).", "r²SCAN saddle search and single point, in our DFT code, 5 runs (154 atoms): 183 to 1,108 s each on 8 vCPUs (AMD EPYC, AMD EPYC 9755, Intel Xeon).", "single points in HSE06, DD-PBE0, HISS, with the search for lower states, in our DFT code, 8 runs (154 atoms): 34 to 84 s each on one H100.", "HSE06 saddle search and single point, in our DFT code, 3 runs (154 atoms): 26 s each on one H100.", "r²SCAN relaxation and single point, in our DFT code, 4 runs (154 atoms): 140 to 218 s each on 8 vCPUs (AMD EPYC).", "HSE06 relaxation and single point, in our DFT code, 4 runs (154 atoms): 19 to 22 s each on one H100.", "the whole cell's rough r²SCAN force constants, by finite differences, in our DFT code, 8 runs (154 atoms): 132 to 162 s each on one H100.", "single points in r²SCAN, HSE06, DD-PBE0, HISS, with the search for lower states, in our DFT code, 3 runs (154 atoms): 36 to 37 s each on one H100."]}